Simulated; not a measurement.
{"material": "P2₁/m Bi₂In₄S₉(100) on Fm-3m NaCl(100)", "family": "junctions of semiconductors and insulators", "design": {"substrate": "NaCl", "film": "Bi2In4S9", "fit": 1}, "method": "One abrupt interface between two stoichiometric slabs in vacuum, at 0 K, with the film strained to the substrate. Indices are on the axes of each space group's standard setting. Each crystal was relaxed beforehand in r²SCAN+rVV10 in VASP. The learned potential PET-MAD ranked its faces and endings, and with D3 chose the arrangement, and but for magnetic metals and some other magnets set the film's thinning and inner displacements and each slab's far face, which DFT holds as they are. r²SCAN+rVV10 in our DFT code (PAW, 480 eV, dipole correction) relaxed up to 6 Å on each side of the interface, and the same atoms of each slab alone, for up to three pairs of endings. The values are those of the pair with the highest work of separation less the cost of its two cuts, which is the potential's less what the bare slabs gain in DFT. Band edges are those of the unstrained bulk crystals in HSE06, plus any spin–orbit shift from r²SCAN in VASP, lined up by the atoms' potentials in each slab's middle, and followed to the interface along any field there.", "check_against_measurements": {"summary": "The valence offsets were compared with published measurements on 103 pairs, whatever face was measured, and the conduction offsets on 40, many of them derived from measured gaps. They were 0.91 and 0.93 eV off (root mean square). Half of the valence offsets were within 0.38 eV, but 19 missed by over 1 eV, and the worst by 3.9 eV. Sorted afterwards, those with a face that is said to be made neutral by a partly filled plane, or with a warning of a field, did no better than predicting no change, and those with a gap of over 6 eV were about 1.2 eV off. The work and the dipole are unchecked. About a fifth of the library was added after this comparison: most of its magnets, ordered alloys and semimetals, every crystal of over 24 atoms, and those with Pr, Nd or a noble gas.", "properties": {"valence offset": {"bar": "missed, with a mean error in a change of 0.92 eV, against a bar of 0.35 and 1.76 for predicting no change", "least_change_taken_as_resolved": "0.95 eV"}, "conduction offset": {"bar": "missed, with a mean error in a change of 0.70 eV, against a bar of 0.35 and 1.42 for predicting no change", "least_change_taken_as_resolved": "0.95 eV"}}}, "warnings": ["Only those faces of Bi₂In₄S₉ that have small cells were tried, so it may have one of lower energy.", "Nothing tests how far the two crystals would react in time, or whether this interface could be grown. Other faces, endings or oxygen contents can give very different values."], "caution": "Some of these results are doubtful; see the notes after them.", "substrate": {"formula": "NaCl", "space_group": "Fm-3m", "lattice_lengths_A": [5.551, 5.551, 5.551], "face": "(100)", "cells_in_the_ending": 1, "outer_planes_before_relaxing": "NaCl, NaCl at 2.8 Å", "on_the_relaxed_bare_face": "each element's outermost atom lies at a depth of 0.0 Å for Cl and 0.1 Å for Na", "hse06_gap_eV": 6.69, "r2scan_rvv10_gap_without_spin_orbit_coupling_eV": 6.02, "spin_orbit_coupling_included": false, "bare_ionisation_energy_eV": 7.54, "bare_electron_affinity_eV": 0.86}, "film": {"formula": "Bi2In4S9", "space_group": "P2_1/m", "lattice_lengths_A": [11.127, 3.925, 16.244], "face": "(100)", "cells_in_the_ending": 1, "outer_planes_before_relaxing": "S₂, In₂ at 1.4 Å, S at 2.4 Å, S at 2.9 Å (the cut goes through a plane of S₃, and leaves it partly filled, with S₂)", "on_the_relaxed_bare_face": "each element's outermost atom lies at a depth of 0.0 Å for S, 0.9 Å for In and 5.3 Å for Bi", "note": "The lattice lengths are the unstrained crystal's, and the bare levels the strained film's.", "hse06_gap_eV": 2.3, "r2scan_rvv10_gap_without_spin_orbit_coupling_eV": 2.06, "spin_orbit_coupling_included": true, "bare_ionisation_energy_eV": 7.46, "bare_electron_affinity_eV": 5.15}, "fit": "1 cell of Bi₂In₄S₉(100) on 4 of NaCl(100), with [010] along [011], in 61.6 Å² and 116 atoms; the film is strained by +0.0% and −3.3% in the plane and +1.2% along its normal", "values": {"valence_offset_eV": 0.71, "conduction_offset_eV": -3.67, "work_of_separation_J_per_m2": 0.18, "shortest_distance_across_A": 2.91, "interface_dipole_eV": 0.62, "alignment": "straddling (type I), with the lower conduction edge in Bi₂In₄S₉ and the higher valence edge in Bi₂In₄S₉"}, "standard_errors": {}, "definitions": {"valence_offset_eV": "The film's valence edge less the substrate's.", "conduction_offset_eV": "The film's conduction edge less the substrate's.", "work_of_separation_J_per_m2": "The energy to part the interface into two relaxed slabs, with the film still strained.", "shortest_distance_across_A": "The shortest distance between an atom of the substrate and one of the film.", "interface_dipole_eV": "How far joining raises the film's levels against the substrate's, from where a common vacuum level puts them."}, "search": ["the learned potential PET-MAD, with D3's dispersion, relaxed 32 placings, and has a work of separation of 0.18 J/m² for this one", "NaCl ends, before relaxing and in one cell of its face, in NaCl, NaCl at 2.8 Å", "Bi₂In₄S₉ ends, before relaxing and in one cell of its face, in S₂, In₂ at 1.4 Å, S at 2.4 Å, S at 2.9 Å (the cut goes through a plane of S₃, and leaves it partly filled, with S₂)"], "other_endings": [], "bonding": "shortest distance across 2.91 Å (S–Na, the film's atom first); contacts within 1.17 times their covalent radii and 0.7 Å of both atoms' shortest: S–Na 3.2 per nm² at 2.91–2.95 Å", "structure": {"cell_A": [[3.925, 0.0, 0.0], [0.0, 15.702, 0.0], [0.0, 0.0, 57.6]], "symbols": "Na Cl Na Cl Na Cl Na Cl Na Cl Na Cl Na Cl Na Cl Na Cl Na Cl Na Cl Na Cl Na Cl Na Cl Na Cl Na Cl Na Cl Na Cl Na Cl Na Cl Na Cl Na Cl Na Cl Na Cl Na Cl Na Cl Na Cl Na Cl S S In In S S S In S In Bi Bi S S S S S S Bi Bi In S In S S S S S In In In In S S S S S In S In Bi Bi S S S S S S Bi Bi In S In S S S In In S S", "substrate_atoms": 56, "positions_from_the_learned_potential_A": [[0.0, 3.92, 6.88], [1.97, 1.96, 6.78], [1.97, 1.97, 9.59], [0.0, 3.92, 9.62], [0.0, 0.0, 12.39], [1.96, 1.96, 12.39], [1.96, 1.96, 15.16], [3.93, 0.0, 15.16], [0.0, 0.0, 17.94], [1.96, 1.96, 17.94], [1.96, 1.96, 20.77], [0.01, 0.01, 20.7], [0.02, 0.01, 23.47], [1.96, 1.97, 23.56], [0.0, 7.85, 6.88], [1.97, 5.89, 6.78], [1.97, 5.89, 9.59], [0.0, 7.85, 9.62], [0.0, 3.93, 12.39], [1.96, 5.89, 12.39], [1.96, 5.89, 15.16], [3.93, 3.93, 15.16], [0.0, 3.93, 17.94], [1.96, 5.89, 17.94], [1.95, 5.88, 20.73], [3.92, 3.92, 20.69], [3.89, 3.9, 23.46], [1.89, 5.84, 23.47], [0.0, 11.78, 6.88], [1.97, 9.81, 6.78], [1.97, 9.82, 9.59], [0.0, 11.78, 9.62], [0.0, 7.85, 12.39], [1.96, 9.81, 12.39], [1.96, 9.81, 15.16], [3.93, 7.85, 15.16], [0.0, 7.85, 17.94], [1.96, 9.81, 17.94], [1.96, 9.84, 20.75], [3.92, 7.86, 20.69], [3.88, 7.81, 23.42], [1.97, 9.83, 23.51], [0.0, 15.7, 6.88], [1.97, 13.74, 6.78], [1.97, 13.74, 9.59], [0.0, 15.7, 9.62], [0.0, 11.78, 12.39], [1.96, 13.74, 12.39], [1.96, 13.74, 15.16], [3.93, 11.78, 15.16], [0.0, 11.78, 17.94], [1.96, 13.74, 17.94], [1.98, 13.74, 20.76], [0.01, 11.78, 20.73], [0.06, 11.85, 23.58], [2.02, 13.79, 23.51], [3.21, 9.79, 50.48], [1.25, 13.5, 50.82], [3.21, 14.11, 49.42], [1.24, 11.1, 49.85], [3.2, 0.77, 48.74], [3.21, 12.08, 47.97], [1.24, 3.65, 47.07], [1.24, 1.11, 47.12], [1.24, 14.65, 45.8], [3.2, 13.09, 45.67], [3.2, 9.05, 45.55], [3.2, 4.03, 45.23], [1.24, 11.23, 45.1], [1.24, 7.27, 45.18], [3.2, 1.47, 45.07], [1.24, 3.44, 43.09], [3.2, 13.37, 43.01], [3.21, 9.36, 42.98], [1.24, 0.88, 42.96], [1.24, 11.63, 42.51], [1.24, 7.56, 42.48], [3.2, 5.98, 42.4], [3.2, 3.88, 41.08], [3.2, 1.34, 41.11], [1.24, 8.08, 39.94], [3.2, 11.33, 39.9], [1.24, 14.4, 39.87], [1.24, 4.01, 39.45], [3.2, 15.31, 38.68], [3.2, 9.19, 38.55], [1.24, 12.25, 38.36], [1.24, 6.12, 38.25], [3.2, 1.72, 37.48], [3.2, 7.02, 37.05], [1.24, 10.1, 37.01], [3.2, 13.36, 36.97], [1.24, 4.38, 35.81], [1.24, 1.84, 35.85], [1.24, 15.45, 34.52], [3.2, 13.87, 34.43], [3.2, 9.79, 34.4], [3.2, 4.85, 33.97], [1.24, 12.08, 33.93], [1.24, 8.04, 33.9], [3.2, 2.29, 33.83], [1.23, 4.26, 31.84], [3.2, 14.16, 31.72], [3.21, 10.2, 31.81], [1.23, 1.69, 31.7], [1.23, 12.38, 31.35], [1.31, 8.34, 31.26], [3.25, 6.79, 31.05], [3.09, 4.59, 29.81], [3.18, 2.05, 29.85], [1.12, 9.39, 28.97], [1.11, 4.94, 28.17], [2.52, 10.36, 26.93], [0.97, 7.31, 27.62], [2.94, 7.92, 26.2], [0.53, 11.74, 26.5]], "relaxed_positions_A": [[0.0, 3.92, 6.88], [1.97, 1.96, 6.78], [1.97, 1.97, 9.59], [0.0, 3.92, 9.62], [0.0, 0.0, 12.39], [1.96, 1.96, 12.39], [1.96, 1.96, 15.16], [3.93, 0.0, 15.16], [0.0, 0.0, 17.94], [1.96, 1.96, 17.94], [1.96, 1.96, 20.74], [0.01, 0.01, 20.71], [0.03, 0.03, 23.48], [1.96, 1.98, 23.56], [0.0, 7.85, 6.88], [1.97, 5.89, 6.78], [1.97, 5.89, 9.59], [0.0, 7.85, 9.62], [0.0, 3.93, 12.39], [1.96, 5.89, 12.39], [1.96, 5.89, 15.16], [3.93, 3.93, 15.16], [0.0, 3.93, 17.94], [1.96, 5.89, 17.94], [1.96, 5.88, 20.71], [3.92, 3.92, 20.7], [3.9, 3.9, 23.45], [1.9, 5.83, 23.46], [0.0, 11.78, 6.88], [1.97, 9.81, 6.78], [1.97, 9.82, 9.59], [0.0, 11.78, 9.62], [0.0, 7.85, 12.39], [1.96, 9.81, 12.39], [1.96, 9.81, 15.16], [3.93, 7.85, 15.16], [0.0, 7.85, 17.94], [1.96, 9.81, 17.94], [1.97, 9.84, 20.74], [3.93, 7.88, 20.73], [3.9, 7.78, 23.44], [2.01, 9.85, 23.64], [0.0, 15.7, 6.88], [1.97, 13.74, 6.78], [1.97, 13.74, 9.59], [0.0, 15.7, 9.62], [0.0, 11.78, 12.39], [1.96, 13.74, 12.39], [1.96, 13.74, 15.16], [3.93, 11.78, 15.16], [0.0, 11.78, 17.94], [1.96, 13.74, 17.94], [1.98, 13.76, 20.75], [0.02, 11.78, 20.75], [0.08, 11.92, 23.56], [2.02, 13.82, 23.51], [3.21, 9.76, 50.5], [1.25, 13.47, 50.85], [3.21, 14.08, 49.44], [1.25, 11.07, 49.87], [3.21, 0.74, 48.77], [3.21, 12.06, 47.99], [1.24, 3.62, 47.09], [1.25, 1.08, 47.14], [1.25, 14.63, 45.82], [3.21, 13.06, 45.69], [3.21, 9.02, 45.58], [3.2, 4.0, 45.26], [1.25, 11.2, 45.13], [1.25, 7.24, 45.2], [3.21, 1.44, 45.09], [1.24, 3.42, 43.11], [3.21, 13.34, 43.03], [3.21, 9.33, 43.0], [1.25, 0.85, 42.98], [1.25, 11.6, 42.53], [1.25, 7.54, 42.5], [3.21, 5.96, 42.42], [3.21, 3.85, 41.1], [3.21, 1.31, 41.14], [1.25, 8.05, 39.97], [3.21, 11.31, 39.92], [1.24, 14.37, 39.9], [1.25, 3.98, 39.47], [3.21, 15.29, 38.7], [3.21, 9.16, 38.57], [1.25, 12.22, 38.39], [1.25, 6.09, 38.28], [3.21, 1.69, 37.5], [3.21, 7.0, 37.07], [1.25, 10.07, 37.03], [3.21, 13.33, 36.99], [1.24, 4.36, 35.83], [1.25, 1.81, 35.87], [1.24, 15.42, 34.54], [3.21, 13.84, 34.46], [3.21, 9.76, 34.42], [3.2, 4.82, 34.0], [1.24, 12.05, 33.96], [1.25, 8.02, 33.92], [3.21, 2.26, 33.86], [1.24, 4.23, 31.87], [3.21, 14.14, 31.76], [3.23, 10.19, 31.84], [1.22, 1.67, 31.71], [1.25, 12.36, 31.38], [1.31, 8.34, 31.24], [3.25, 6.78, 31.08], [3.08, 4.57, 29.83], [3.18, 2.02, 29.87], [1.16, 9.4, 28.98], [1.1, 4.92, 28.21], [2.4, 10.26, 26.6], [0.91, 7.32, 27.72], [2.9, 7.78, 26.22], [0.41, 11.68, 26.44]], "largest_force_eV_per_A": 0.026}, "notes_on_the_results": {"known_limit": "Our DFT code often warns that a k-mesh, which is shifted off Γ, lacks the crystal's symmetry. For 107 bulk crystals with that warning, the HSE06 gaps were within 0.1 eV of VASP's. Its effect on the slabs is untested. Bi₂In₄S₉'s gap here, which adds spin–orbit shifts from r²SCAN in VASP to HSE06's edges at a set of k-points, is probably wider than HSE06's own. ", "warnings": ["Bi₂In₄S₉'s bare levels, and so the dipole, are those of its partly filled plane, and may be far from a real surface's. So may the line-up, where the crystals hardly bond.", "The joined cell has rearranged, moving an atom of S in Bi₂In₄S₉ by 1.3 Å, and another search could end elsewhere."]}, "run_times": ["structure search with the learned potential PET-MAD and D3 (116 atoms): 167 s on 16 vCPUs (AMD EPYC).", "r²SCAN+rVV10 potentials and edges of a bulk crystal in our DFT code, 2 runs (2 to 30 atoms): 4 to 28 s each on 16 vCPUs (AMD EPYC).", "HSE06 band edges of a bulk crystal in our DFT code (2 atoms): 5 s on 16 vCPUs (Intel Xeon).", "HSE06 band edges of a bulk crystal in our DFT code (30 atoms): 12 s on 60 vCPUs (AMD EPYC).", "r²SCAN+rVV10 relaxation of a slab in our DFT code, 3 runs (56 to 116 atoms): 46 to 886 s each on 16 vCPUs (Intel Xeon).", "r²SCAN+rVV10 single point of a slab in our DFT code, 3 runs (56 to 116 atoms): 31 to 520 s each on 16 vCPUs (Intel Xeon)."]}